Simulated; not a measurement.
{"material": "F-43m LiAlGe(110) on Pnma LaYO₃(100)", "family": "junctions of semiconductors and insulators", "design": {"substrate": "LaYO3", "film": "LiAlGe", "fit": 1}, "method": "One abrupt interface between two stoichiometric slabs in vacuum, at 0 K, with the film strained to the substrate. Indices are on the axes of each space group's standard setting. Each crystal was relaxed beforehand in r²SCAN+rVV10 in VASP. The learned potential PET-MAD ranked its faces and endings, and with D3 chose the arrangement, and but for magnetic metals and some other magnets set the film's thinning and inner displacements and each slab's far face, which DFT holds as they are. r²SCAN+rVV10 in our DFT code (PAW, 480 eV, dipole correction) relaxed up to 6 Å on each side of the interface, and the same atoms of each slab alone, for up to three pairs of endings. The values are those of the pair with the highest work of separation less the cost of its two cuts, which is the potential's less what the bare slabs gain in DFT. Band edges are those of the unstrained bulk crystals in HSE06, plus any spin–orbit shift from r²SCAN in VASP, lined up by the atoms' potentials in each slab's middle, and followed to the interface along any field there.", "check_against_measurements": {"summary": "The valence offsets were compared with published measurements on 103 pairs, whatever face was measured, and the conduction offsets on 40, many of them derived from measured gaps. They were 0.91 and 0.93 eV off (root mean square). Half of the valence offsets were within 0.38 eV, but 19 missed by over 1 eV, and the worst by 3.9 eV. Sorted afterwards, those with a face that is said to be made neutral by a partly filled plane, or with a warning of a field, did no better than predicting no change, and those with a gap of over 6 eV were about 1.2 eV off. The work and the dipole are unchecked. About a fifth of the library was added after this comparison: most of its magnets, ordered alloys and semimetals, every crystal of over 24 atoms, and those with Pr, Nd or a noble gas.", "properties": {"valence offset": {"bar": "missed, with a mean error in a change of 0.92 eV, against a bar of 0.35 and 1.76 for predicting no change", "least_change_taken_as_resolved": "0.95 eV"}, "conduction offset": {"bar": "missed, with a mean error in a change of 0.70 eV, against a bar of 0.35 and 1.42 for predicting no change", "least_change_taken_as_resolved": "0.95 eV"}}}, "known_limit": "Our DFT code often warns that a k-mesh, which is shifted off Γ, lacks the crystal's symmetry. For 107 bulk crystals with that warning, the HSE06 gaps were within 0.1 eV of VASP's. Its effect on the slabs is untested.", "warnings": ["Nothing tests how far the two crystals would react in time, or whether this interface could be grown. Other faces, endings or oxygen contents can give very different values."], "substrate": {"formula": "LaYO3", "space_group": "Pnma", "lattice_lengths_A": [6.075, 8.487, 5.868], "face": "(100)", "cells_in_the_ending": 1, "outer_planes_before_relaxing": "O₂, LaO at 0.8 Å, Y₂ at 1.2 Å, LaO at 1.5 Å", "on_the_relaxed_bare_face": "each element's outermost atom lies at a depth of 0.0 Å for O, 0.6 Å for La and 0.8 Å for Y", "hse06_gap_eV": 6.36, "r2scan_rvv10_gap_without_spin_orbit_coupling_eV": 4.99, "spin_orbit_coupling_included": true, "bare_ionisation_energy_eV": 6.52, "bare_electron_affinity_eV": 0.17}, "film": {"formula": "LiAlGe", "space_group": "F-43m", "lattice_lengths_A": [5.951, 5.951, 5.951], "face": "(110)", "cells_in_the_ending": 1, "outer_planes_before_relaxing": "LiAlGe, LiAlGe at 2.1 Å", "on_the_relaxed_bare_face": "each element's outermost atom lies at a depth of 0.0 Å for Li, 0.2 Å for Ge and 0.8 Å for Al", "note": "The lattice lengths are the unstrained crystal's, and the bare levels the strained film's.", "hse06_gap_eV": 0.32, "r2scan_rvv10_gap_without_spin_orbit_coupling_eV": 0.25, "spin_orbit_coupling_included": true, "bare_ionisation_energy_eV": 3.88, "bare_electron_affinity_eV": 3.55}, "fit": "2 cells of LiAlGe(110) on 1 of LaYO₃(100), with [001] along [001], in 49.8 Å² and 126 atoms; the film is strained by +0.8% and −1.4% in the plane and +0.4% along its normal", "values": {"valence_offset_eV": 4.03, "conduction_offset_eV": -2.0, "work_of_separation_J_per_m2": 1.76, "shortest_distance_across_A": 1.84, "interface_dipole_eV": 1.38, "alignment": "straddling (type I), with the lower conduction edge in LiAlGe and the higher valence edge in LiAlGe"}, "standard_errors": {}, "definitions": {"valence_offset_eV": "The film's valence edge less the substrate's.", "conduction_offset_eV": "The film's conduction edge less the substrate's.", "work_of_separation_J_per_m2": "The energy to part the interface into two relaxed slabs, with the film still strained.", "shortest_distance_across_A": "The shortest distance between an atom of the substrate and one of the film.", "interface_dipole_eV": "How far joining raises the film's levels against the substrate's, from where a common vacuum level puts them."}, "search": ["the learned potential PET-MAD, with D3's dispersion, relaxed 32 placings, and has a work of separation of 1.86 J/m² for this one", "LaYO₃ ends, before relaxing and in one cell of its face, in O₂, LaO at 0.8 Å, Y₂ at 1.2 Å, LaO at 1.5 Å", "LiAlGe ends, before relaxing and in one cell of its face, in LiAlGe, LiAlGe at 2.1 Å"], "other_endings": [], "bonding": "shortest distance across 1.84 Å (Al–O, the film's atom first); contacts within 1.17 times their covalent radii and 0.7 Å of both atoms' shortest: Al–O 4.0 per nm² at 1.84 Å, Li–O 4.0 per nm² at 2.04 Å, Ge–La 4.0 per nm² at 3.30–3.45 Å, Ge–Y 8.0 per nm² at 3.44–3.45 Å", "structure": {"cell_A": [[5.868, 0.0, 0.0], [0.0, 8.487, 0.0], [0.0, 0.0, 53.76]], "symbols": "O O O La Y Y La O O O O O O La Y Y La O O O O O O La Y Y La O O O O O O La Y Y La O O O O O O La Y Y La O O O O O O La Y Y La O O O Li Al Ge Li Al Ge Li Al Ge Li Al Ge Li Al Ge Li Al Ge Li Al Ge Li Al Ge Li Al Ge Li Al Ge Li Al Ge Li Al Ge Li Al Ge Li Al Ge Li Al Ge Li Al Ge Li Al Ge Li Al Ge Li Al Ge Li Al Ge Li Al Ge Li Al Ge", "substrate_atoms": 60, "positions_from_the_learned_potential_A": [[5.12, 4.11, 6.85], [5.12, 0.13, 6.85], [2.28, 2.12, 7.32], [5.82, 6.36, 7.5], [3.1, 0.1, 7.71], [3.1, 4.14, 7.71], [0.06, 2.12, 7.8], [3.57, 6.36, 7.92], [1.27, 4.88, 8.87], [1.27, 7.86, 8.87], [4.01, 3.69, 9.58], [4.01, 0.55, 9.58], [0.77, 2.12, 10.26], [2.8, 6.37, 10.35], [0.03, 0.01, 10.66], [0.03, 4.23, 10.67], [3.02, 2.12, 11.03], [5.15, 6.37, 10.97], [1.81, 4.83, 11.87], [1.81, 7.9, 11.87], [4.74, 3.66, 12.55], [4.74, 0.59, 12.55], [2.17, 2.12, 13.36], [0.09, 6.37, 13.43], [2.93, 0.0, 13.73], [2.93, 4.24, 13.73], [5.77, 2.12, 14.03], [3.7, 6.37, 14.09], [1.13, 4.83, 14.91], [1.13, 7.9, 14.91], [4.06, 3.66, 15.59], [4.06, 0.59, 15.59], [0.76, 2.12, 16.4], [2.84, 6.37, 16.46], [0.0, 0.0, 16.77], [0.0, 4.24, 16.77], [3.03, 2.12, 17.07], [5.1, 6.37, 17.13], [1.81, 4.83, 17.94], [1.81, 7.9, 17.94], [4.74, 3.66, 18.62], [4.74, 0.59, 18.62], [2.31, 2.12, 19.48], [0.04, 6.36, 19.59], [2.94, 8.47, 19.77], [2.94, 4.26, 19.77], [0.07, 2.12, 19.93], [3.52, 6.36, 20.17], [1.0, 4.58, 20.83], [0.99, 8.16, 20.82], [3.77, 3.92, 21.93], [3.77, 0.31, 21.93], [0.52, 2.12, 22.28], [3.03, 6.35, 22.54], [5.8, 8.44, 22.71], [5.81, 4.28, 22.72], [2.73, 2.12, 23.03], [5.29, 6.36, 22.28], [1.81, 4.35, 24.13], [1.81, 8.39, 24.13], [3.46, 0.0, 46.91], [0.32, 0.01, 46.12], [5.05, 2.13, 46.68], [0.74, 2.13, 44.44], [3.71, 2.13, 44.52], [2.23, 0.01, 44.48], [3.65, 0.01, 42.35], [0.71, 0.01, 42.36], [5.11, 2.13, 42.34], [0.72, 2.13, 40.25], [3.65, 2.13, 40.25], [2.18, 0.01, 40.25], [3.65, 0.01, 38.13], [0.72, 0.01, 38.13], [5.12, 2.13, 38.13], [0.72, 2.13, 36.02], [3.65, 2.13, 36.02], [2.18, 0.01, 36.02], [3.65, 0.01, 33.91], [0.72, 0.01, 33.91], [5.12, 2.13, 33.91], [0.72, 2.13, 31.8], [3.65, 2.13, 31.8], [2.18, 0.01, 31.8], [3.66, 0.01, 29.69], [0.71, 0.01, 29.69], [5.11, 2.13, 29.69], [0.68, 2.13, 27.53], [3.67, 2.13, 27.52], [2.2, 0.01, 27.63], [3.41, 8.38, 25.34], [0.71, 8.45, 25.6], [5.07, 2.13, 25.36], [3.46, 4.24, 46.91], [0.32, 4.25, 46.12], [5.05, 6.37, 46.68], [0.74, 6.38, 44.44], [3.71, 6.37, 44.52], [2.23, 4.25, 44.48], [3.65, 4.25, 42.35], [0.71, 4.25, 42.36], [5.11, 6.37, 42.34], [0.72, 6.37, 40.25], [3.65, 6.37, 40.25], [2.18, 4.25, 40.25], [3.65, 4.25, 38.13], [0.72, 4.25, 38.13], [5.12, 6.37, 38.13], [0.72, 6.37, 36.02], [3.65, 6.37, 36.02], [2.18, 4.25, 36.02], [3.65, 4.25, 33.91], [0.72, 4.25, 33.91], [5.12, 6.37, 33.91], [0.72, 6.37, 31.8], [3.65, 6.37, 31.8], [2.18, 4.25, 31.8], [3.66, 4.25, 29.69], [0.71, 4.25, 29.69], [5.12, 6.37, 29.71], [0.67, 6.37, 27.57], [3.68, 6.37, 27.56], [2.2, 4.25, 27.63], [3.42, 4.35, 25.35], [0.71, 4.3, 25.6], [5.02, 6.37, 25.41]], "relaxed_positions_A": [[5.12, 4.11, 6.85], [5.12, 0.13, 6.85], [2.28, 2.12, 7.32], [5.82, 6.36, 7.5], [3.1, 0.1, 7.71], [3.1, 4.14, 7.71], [0.06, 2.12, 7.8], [3.57, 6.36, 7.92], [1.27, 4.88, 8.87], [1.27, 7.86, 8.87], [4.01, 3.69, 9.58], [4.01, 0.55, 9.58], [0.77, 2.12, 10.26], [2.8, 6.37, 10.35], [0.03, 0.01, 10.66], [0.03, 4.23, 10.67], [3.02, 2.12, 11.03], [5.15, 6.37, 10.97], [1.81, 4.83, 11.87], [1.81, 7.9, 11.87], [4.74, 3.66, 12.55], [4.74, 0.59, 12.55], [2.17, 2.12, 13.36], [0.09, 6.37, 13.43], [2.93, 0.0, 13.73], [2.93, 4.24, 13.73], [5.77, 2.12, 14.03], [3.7, 6.37, 14.09], [1.13, 4.83, 14.91], [1.13, 7.9, 14.91], [4.06, 3.66, 15.59], [4.06, 0.59, 15.59], [0.76, 2.12, 16.4], [2.84, 6.37, 16.46], [0.0, 0.0, 16.77], [0.0, 4.24, 16.77], [3.03, 2.12, 17.07], [5.1, 6.37, 17.13], [1.81, 4.83, 17.94], [1.81, 7.9, 17.94], [4.74, 3.66, 18.62], [4.74, 0.59, 18.62], [2.3, 2.12, 19.45], [0.04, 6.37, 19.64], [2.94, 8.48, 19.78], [2.94, 4.25, 19.78], [0.06, 2.12, 19.96], [3.49, 6.37, 20.16], [0.99, 4.55, 20.82], [0.99, 8.18, 20.82], [3.81, 3.9, 21.9], [3.81, 0.35, 21.9], [0.54, 2.12, 22.28], [3.05, 6.37, 22.57], [5.83, 8.45, 22.73], [5.83, 4.28, 22.73], [2.74, 2.12, 23.05], [5.33, 6.37, 22.21], [1.85, 4.36, 24.11], [1.85, 8.38, 24.11], [3.48, -0.0, 46.94], [0.34, 0.01, 46.14], [5.07, 2.13, 46.71], [0.76, 2.13, 44.46], [3.73, 2.13, 44.55], [2.25, 0.01, 44.51], [3.67, 0.01, 42.38], [0.73, 0.0, 42.39], [5.13, 2.13, 42.36], [0.74, 2.13, 40.27], [3.67, 2.13, 40.27], [2.2, 0.0, 40.27], [3.67, 0.0, 38.16], [0.74, 0.0, 38.16], [5.14, 2.13, 38.16], [0.74, 2.13, 36.05], [3.67, 2.13, 36.05], [2.2, 0.0, 36.05], [3.67, 0.0, 33.94], [0.74, 0.0, 33.94], [5.14, 2.13, 33.94], [0.74, 2.13, 31.82], [3.67, 2.13, 31.82], [2.2, 0.0, 31.82], [3.67, 0.01, 29.72], [0.73, 0.01, 29.72], [5.14, 2.13, 29.69], [0.72, 2.13, 27.55], [3.71, 2.13, 27.52], [2.23, 0.01, 27.63], [3.46, 8.38, 25.36], [0.76, 8.43, 25.6], [5.13, 2.13, 25.33], [3.48, 4.24, 46.94], [0.34, 4.25, 46.14], [5.07, 6.37, 46.71], [0.76, 6.37, 44.46], [3.73, 6.37, 44.55], [2.25, 4.25, 44.51], [3.67, 4.25, 42.38], [0.73, 4.25, 42.39], [5.13, 6.37, 42.36], [0.74, 6.37, 40.27], [3.67, 6.37, 40.27], [2.2, 4.25, 40.27], [3.67, 4.25, 38.16], [0.74, 4.25, 38.16], [5.14, 6.37, 38.16], [0.74, 6.37, 36.05], [3.67, 6.37, 36.05], [2.2, 4.25, 36.05], [3.67, 4.25, 33.94], [0.74, 4.25, 33.94], [5.14, 6.37, 33.94], [0.74, 6.37, 31.82], [3.67, 6.37, 31.82], [2.2, 4.25, 31.82], [3.67, 4.25, 29.72], [0.73, 4.24, 29.72], [5.14, 6.37, 29.71], [0.72, 6.37, 27.6], [3.7, 6.37, 27.57], [2.23, 4.25, 27.63], [3.46, 4.35, 25.36], [0.76, 4.3, 25.6], [5.08, 6.37, 25.37]], "largest_force_eV_per_A": 0.016}, "run_times": ["structure search with the learned potential PET-MAD and D3 (126 atoms): 182 s on 16 vCPUs (Intel Xeon).", "r²SCAN+rVV10 potentials and edges of a bulk crystal in our DFT code, 2 runs (3 to 20 atoms): 5 to 8 s each on 16 vCPUs (AMD EPYC).", "HSE06 band edges of a bulk crystal in our DFT code (20 atoms): 29 s on 60 vCPUs (AMD EPYC).", "HSE06 band edges of a bulk crystal in our DFT code (3 atoms): 5 s on 16 vCPUs (AMD EPYC).", "r²SCAN+rVV10 relaxation of a slab in our DFT code, 3 runs (60 to 126 atoms): 62 to 331 s each on 16 vCPUs (Intel Xeon).", "r²SCAN+rVV10 single point of a slab in our DFT code, 3 runs (60 to 126 atoms): 30 to 143 s each on 16 vCPUs (AMD EPYC, Intel Xeon)."]}